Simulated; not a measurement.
{"reaction": "Ir(hfac)(CO)2 + Si2H6 → Ir(SiH3)(CO)2 + SiH3OC(CF3)(CHC(CF3)(O))", "what": "Silylation in the gas: hfac on Ir changes places with SiH3 on the Si of Si2H6.", "abbreviations": {"hfac": "hexafluoroacetylacetonate, C5HO2F6"}, "about": "One reaction of two uncharged molecules in the gas. The first is a precursor for atomic layer or chemical vapour deposition, a fragment of one or the product of its earlier exchanges, and the other a co-reactant, etchant, by-product or radical that it may meet. Such reactions run where doses overlap, and are only analogues of those on a surface. The reaction was listed by rule, so the same pair may react faster in another way, and its molecules may never have been made. Each is taken as a monomer, though some, such as BH3 and many of Al's, dimerise. Formulas show which atoms are joined, and no multiple bonds.", "method": {"program": "PySCF 2.15.1, in Gaussian basis sets with density fitting. Elements beyond Kr have scalar-relativistic core potentials, and lighter ones no relativity.", "search": "The learned potential OrbMol-v2 searched each molecule's shapes, conformers and spins. It sought the path from random guesses with the bonds half made, and by drawing the free molecules together, and followed each saddle down on both sides. Isomers of one complex are taken to interconvert freely.", "structures": "The lowest few forms of each molecule and the lowest path's saddles were relaxed in ωB97X-D3(BJ), in def2-TZVP with def2-SVP on C and H. So were that path's intermediates, and the reactants' complex and the deepest one where the potential binds them by over 34 kJ/mol, in one whole spin. That functional also gave the harmonic vibrations (by finite differences), the dipoles, the Mayer bond orders and the Hirshfeld charges, whose free atoms are spherical, spin-restricted Hartree–Fock ones.", "energies": "Single points on those structures in def2-TZVPD, with no counterpoise correction. ωB97M-V is the main method, and each molecule has the spin that is lowest in it. Open shells are unrestricted, and so is a singlet saddle, pair's complex or molecule with a partly filled d shell, where ωB97X-D3(BJ) finds that lower. Those states were tested for stability only in that functional, from which the others start. The d⁰ molecules of Cr, Ru and Os were tested too, unless a doubt says otherwise, but are taken as open shells only where all four functionals prefer that by 8 kJ/mol or more, since exact exchange favours it. Other singlet molecules are restricted and untested. r²SCAN has no exact exchange, and usually puts barriers too low. Spin–orbit coupling is left out, but for the levels of free O, OH and halogen atoms, which are from separate first-order PBE0 runs in our DFT code.", "thermal_terms": "Ideal gases at 1 bar, of rigid rotors with unscaled harmonic vibrations, each in one conformer. The entropy of modes under about 100 cm⁻¹ is damped by Grimme's formula. All the methods share these terms.", "rates": "Transition-state theory from the free reactants over each saddle, with Eckart's tunnelling. That is in series with their meeting, as hard spheres 5 Å across, and with the products' parting, by detailed balance with such a meeting (or for a single product, with its falling apart at kT/h). They're forward rates, in the limit of high pressure, with any complex in a steady state. An error of 10 kJ/mol changes one eightfold at 300 °C. The shared entropies' error can be tenfold too, and isn't in the spread."}, "known_errors": ["Against measurements on small molecules, ωB97M-V missed three of our five marks. Its reaction enthalpies are off by 7 kJ/mol on average (8%) in 27 cases with no transition metal, which passed, and by 20 (24%) in 14 with one, which missed. Its 16 rates of abstraction are off threefold on average, which passed. Its 12 other rates are off twentyfold, and their changes between like cases by 106%, which missed. The worst are its only two of transition metals: Ti(NMe2)4 with NH3 is ten million times too slow, for no known reason, and Fe(CO)4 with H2, which changes spin, 20,000 times too fast. Its 20 activation energies are off by 7 kJ/mol (42%), which missed. In that order CCSD(T), which lacks that Ti case, is off by 6%, 16%, elevenfold, eightfold and 21%. Four more cases have no calculated rate. Nearly all the rates are of silanes and germanes, and none is of Mo, W, Ru, Rh or Ir, nor of an exchange between centres, a silylation, an addition to an oxo or a transfer of O.", "In 47 random cases with a rate, most of them small, a separate search from other random starts gave one over ten times higher in 1 (2%), by 300,000 times, and over ten times lower in 2.", "DFT refines only the potential's lowest saddle for a stage, unless that fails. "], "molecules": {"Ir(hfac)(CO)2": {"spin": "singlet", "reacting_bonds": ["Ir–O 2.05 Å, order 0.44; summed over that group's 2 donor atoms, 0.88"], "charges_e": ["Ir +0.10"], "dipole_D": 0.32, "symmetry_number": 2}, "Si2H6": {"spin": "singlet", "reacting_bonds": ["Si–Si 2.33 Å, order 0.95"], "charges_e": ["Si +0.20"], "dipole_D": 0.0, "symmetry_number": 6}, "Ir(SiH3)(CO)2": {"spin": "singlet", "reacting_bonds": ["Ir–Si 2.30 Å, order 1.12"], "charges_e": ["Ir -0.03"], "dipole_D": 1.93, "symmetry_number": 1}, "SiH3OC(CF3)(CHC(CF3)(O))": {"spin": "singlet", "reacting_bonds": ["Si–O 1.69 Å, order 0.90; summed over that group's 2 donor atoms, 0.99"], "charges_e": ["Si +0.40"], "dipole_D": 0.9, "symmetry_number": 1}}, "reaction_enthalpy_at_298_K_kJ_mol": {"ωB97M-V": 77.7, "PW6B95-D3(BJ)": 77.6, "PBE0-D3(BJ)": 91.1, "r²SCAN-D4": 95.8, "range": "18.2 kJ/mol, 21% of their mean size", "signs": "agree"}, "of_which_zero_point_kJ_mol": 1.4, "reaction_entropy_at_298_K_J_mol_K": 48.3, "ωB97M-V_reaction_free_energy_at_1_bar_kJ_mol": {"100 °C": 59.9, "200 °C": 55.6, "300 °C": 51.3, "400 °C": 47.1}, "paths": [{"whole_spin": "singlet", "tries": 192, "path": "The lowest that one search found. A lower one may exist.", "another_search": "Those tries were in two searches, and the other's path is 0.3 powers of ten slower at 300 °C in ωB97M-V.", "stages": [{"saddle_between": "the reactants' complex and an intermediate that of the reacting bonds has only the old Ir–O and the new Ir–Si, by descents in DFT", "imaginary_mode_cm-1": "233i", "enthalpy_over_the_free_reactants_at_298_K_kJ_mol": {"ωB97M-V": 69.8, "PW6B95-D3(BJ)": 71.8, "PBE0-D3(BJ)": 68.5, "r²SCAN-D4": 68.9, "range": "3.3 kJ/mol, 5% of their mean size", "signs": "agree"}, "of_which_zero_point_kJ_mol": 4.2, "entropy_at_298_K_J_mol_K": -169.9, "parting": ["Ir–O 2.08 Å, order 0.41; summed over that group's 2 donor atoms, 0.74", "Si–Si 2.45 Å, order 0.85"], "forming": ["Ir–Si 2.63 Å, order 0.33", "Si–O 2.89 Å, order 0.00"], "other_bonds_between_the_two": ["Ir–Si 2.87 Å, order 0.17"], "charge_on_the_first_reactants_atoms_e": 0.08, "structure_Å": "Ir 0.00 0.00 0.00; C 0.47 0.27 -1.78; O 0.77 0.41 -2.87; C -1.13 1.48 -0.09; O -1.81 2.39 -0.11; O 0.29 -2.13 -0.13; C 0.03 -2.97 0.76; C -0.42 -2.74 2.07; H -0.57 -3.58 2.73; C -0.69 -1.45 2.55; O -0.60 -0.34 1.96; C -1.18 -1.29 4.01; F -2.36 -0.65 4.03; F -0.29 -0.57 4.70; F -1.34 -2.47 4.63; C 0.27 -4.43 0.30; F -0.52 -4.71 -0.74; F 0.02 -5.32 1.27; F 1.55 -4.57 -0.08; Si 2.75 -0.72 0.40; H 2.59 -1.37 -0.92; H 2.66 -1.72 1.49; H 4.12 -0.13 0.39; Si 1.88 1.45 1.14; H 3.00 1.38 2.12; H 0.76 1.97 1.97; H 2.27 2.43 0.10"}, {"saddle_between": "an intermediate that of the reacting bonds has only the old Ir–O and the new Ir–Si and the products' complex, by descents on the potential, whose saddle is like this one", "imaginary_mode_cm-1": "186i", "enthalpy_over_the_free_reactants_at_298_K_kJ_mol": {"ωB97M-V": 51.1, "PW6B95-D3(BJ)": 53.9, "PBE0-D3(BJ)": 61.8, "r²SCAN-D4": 60.2, "range": "10.7 kJ/mol, 19% of their mean size", "signs": "agree"}, "of_which_zero_point_kJ_mol": 4.6, "entropy_at_298_K_J_mol_K": -166.7, "parting": ["Ir–O 2.15 Å, order 0.28; summed over that group's 2 donor atoms, 0.31", "Si–Si 3.25 Å, order 0.08"], "forming": ["Ir–Si 2.41 Å, order 0.84", "Si–O 1.85 Å, order 0.63"], "other_bonds_between_the_two": ["Ir–Si 2.61 Å, order 0.63"], "charge_on_the_first_reactants_atoms_e": 0.11, "structure_Å": "Ir 0.00 0.00 0.00; C 1.54 1.26 0.05; O 2.35 2.05 0.13; C -1.12 1.09 -0.94; O -1.82 1.76 -1.56; O 1.25 -1.67 0.49; C 1.29 -2.57 1.34; C 0.76 -2.56 2.66; H 0.78 -3.47 3.25; C 0.21 -1.41 3.20; O 0.24 -0.27 2.62; C -0.44 -1.49 4.60; F -1.76 -1.65 4.50; F -0.19 -0.38 5.29; F 0.05 -2.53 5.30; C 2.06 -3.84 0.89; F 1.88 -4.07 -0.41; F 1.67 -4.93 1.57; F 3.37 -3.66 1.12; Si -1.04 0.99 2.18; H -2.23 1.36 1.34; H -0.18 2.18 2.32; H -1.76 0.72 3.45; Si -1.91 -1.45 0.21; H -1.56 -2.87 -0.10; H -3.11 -1.08 -0.59; H -2.35 -1.44 1.64"}], "lowest_complexes_found": [{"what": "an intermediate that of the reacting bonds has only the old Ir–O and the new Ir–Si", "enthalpy_over_the_free_reactants_at_298_K_kJ_mol": {"ωB97M-V": -85.6, "PW6B95-D3(BJ)": -62.0, "PBE0-D3(BJ)": -67.6, "r²SCAN-D4": -66.6, "range": "23.6 kJ/mol, 33% of their mean size", "signs": "agree"}, "entropy_at_298_K_J_mol_K": -158.0, "parting": ["Ir–O 2.09 Å, order 0.40; summed over that group's 2 donor atoms, 0.66", "Si–Si 3.14 Å, order 0.13"], "forming": ["Ir–Si 2.36 Å, order 0.90", "Si–O 3.06 Å, order 0.00"], "other_bonds_between_the_two": ["Ir–Si 2.40 Å, order 0.79"], "charge_on_the_first_reactants_atoms_e": 0.1}]}], "rates": {"°C": [100, 200, 300, 400], "log10_rate_constant_cm3_per_molecule_and_s": {"ωB97M-V": [-25.1, -23.0, -21.5, -20.5], "PW6B95-D3(BJ)": [-25.4, -23.2, -21.7, -20.7], "PBE0-D3(BJ)": [-25.0, -22.9, -21.5, -20.5], "r²SCAN-D4": [-25.0, -22.9, -21.5, -20.5], "range": [0.4, 0.3, 0.2, 0.2]}, "ωB97M-V_log10_chance_per_collision": [-15.6, -13.5, -12.1, -11.1], "ωB97M-V_limited_at_300_°C_by": "a saddle", "ωB97M-V_tunnelling_factor_at_the_highest_saddle": [1.0, 1.0, 1.0, 1.0]}, "run_times": ["search over shapes, conformers and spins, with the learned potential OrbMol-v2, 4 runs (8 to 19 atoms): 16 to 90 s each on 4 vCPUs (AMD EPYC, Intel Xeon).", "ωB97X-D3(BJ) relaxations and vibrations, and single points in four functionals, in PySCF (19 atoms): 2,594 s on 32 vCPUs (AMD EPYC).", "ωB97X-D3(BJ) relaxations and vibrations, and single points in four functionals, in PySCF (8 atoms): 60 s on 4 vCPUs (AMD EPYC).", "ωB97X-D3(BJ) relaxations and vibrations, and single points in four functionals, in PySCF (9 atoms): 778 s on 8 vCPUs (AMD EPYC).", "ωB97X-D3(BJ) relaxations and vibrations, and single points in four functionals, in PySCF (18 atoms): 1,973 s on 16 vCPUs (AMD EPYC).", "search for a reaction's path, with the learned potential OrbMol-v2, 2 runs (27 atoms): 709 to 1,656 s each on 16 vCPUs (AMD EPYC, Intel Xeon).", "ωB97X-D3(BJ) saddle search and vibrations, and single points in four functionals, in PySCF, 4 runs (27 atoms): 6,382 to 17,991 s each on 32 vCPUs (AMD EPYC).", "ωB97X-D3(BJ) relaxation of a complex, its vibrations, and single points in four functionals, in PySCF, 2 runs (27 atoms): 6,835 to 8,350 s each on 32 vCPUs (AMD EPYC)."]}